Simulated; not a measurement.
{"formula": "LaY7O12", "space_group": "I2_12_12_1", "property": "lattice thermal conductivity", "of": {"temperature_K": 300}, "method": {"name": "the phonons' Boltzmann equation with three-phonon, four-phonon and isotope scattering, and wave-like tunnelling between branches, on forces from r²SCAN", "program": "The DFT code, phono3py 4.13 and FourPhonon 1.3, with our own scripts for the force constants", "known_error": "In our test of r²SCAN near 300 K on 44 crystals that are bonded in three dimensions, it lay typically 13% above single crystals' measured values and 50% above polycrystals', and one in ten was off by a factor of 2."}, "notes": ["La and Y are ordered here on sites with like surroundings, over which a real sample may mix them at random. The conductivity is the ordered model's. Scattering by disorder is left out, so the disordered alloy's may be several times lower, above all where it mixes unlike masses.", "The conductivity is a mean over directions, for the perfect lattice as it is at 0 K, whether or not that survives to this temperature.", "The force constants were fitted to the forces in 70 randomly displaced supercells, with Born charges found by perturbation theory with r²SCAN.", "The strongest bonds set the cubic forces' share, which says little of a loosely held atom.", "The carriers' medians are weighted by the heat that each mode carries, and that of the free path needn't be the product of the other two. These medians follow whichever modes still carry the heat, so more scattering can raise them.", "Branches are counted from the lowest at each wavevector.", "The phonons' mesh has 250 wavevectors, and a listed mode's share of the heat is that of all its equivalent wavevectors together. The modes nearest Γ also stand for the longer waves that the mesh misses, so their shares, and those of the lowest frequencies, depend on the mesh.", "Tunnelling between branches is in the conductivity, and is left out of the shares of the heat and of the medians.", "The grains' walls are taken to scatter every phonon. The values by axis within one grain have the bulk crystal's tunnelling.", "An element's sites are numbered in the order in which the structure lists them.", "Wavevectors q are in the reciprocal axes of the conventional cell.", "The remaining notes are on the crystal's structure and ground state.", "The gap in r²SCAN is typically 20 to 30% too narrow, by our tests."], "structure": {"cell": {"a": 10.697, "b": 10.707, "c": 10.721}, "sites": [["La", "4c", 0, 0.25, 0.2214], ["Y", "4a", 0.2852, 0, 0.25], ["Y", "4a", 0.7786, 0, 0.25], ["Y", "4b", 0.25, 0.214, 0], ["Y", "4b", 0.25, 0.7178, 0], ["Y", "4c", 0, 0.25, 0.7172], ["Y", "8d", 0.0025, 0.4989, 0.9955], ["O", "8d", 0.0977, 0.141, 0.869], ["O", "8d", 0.104, 0.3658, 0.3765], ["O", "8d", 0.1289, 0.4001, 0.6432], ["O", "8d", 0.1335, 0.0897, 0.134], ["O", "8d", 0.1394, 0.1305, 0.5988], ["O", "8d", 0.146, 0.3711, 0.0971]], "relaxed_in": "r²SCAN", "starting_structure": "a guess, made by putting other elements into another crystal's structure, and relaxing or resizing it with learned potentials"}, "values": {"conductivity_W_per_m_K": 8.7, "conductivity_by_axis_W_per_m_K": {"a": 9.0, "b": 8.3, "c": 8.7}, "isotopically_pure_conductivity_W_per_m_K": 8.7, "conductivity_in_100_nm_grains_W_per_m_K": 4.3, "conductivity_by_axis_within_one_100_nm_grain_W_per_m_K": {"a": 4.5, "b": 4.1, "c": 4.3}, "frequency_below_which_heat_is_carried_in_100_nm_grains_cm-1": {"50%": 69, "90%": 175}, "percent_of_heat_by_the_lowest_three_branches_in_100_nm_grains": 62, "lattice_thermal_diffusivity_mm2_per_s": 3.9, "isochoric_heat_capacity_MJ_per_m3_K": 2.21, "heat_carriers": {"median_free_path_nm": 130, "median_speed_km_per_s": 3.2, "median_lifetime_ps": 31, "percent_of_heat_capacity_that_carries_half_the_heat": 0.37}, "frequency_below_which_heat_is_carried_cm-1": {"50%": 51, "90%": 120}, "percent_of_heat_by_frequency_cm-1": {"0 to 40": 37, "40 to 60": 26, "60 to 80": 16, "80 to 100": 7, "100 to 120": 3, "120 to 140": 2, "140 to 160": 2, "160 to 180": 2, "over 180": 4}, "percent_of_heat_by_branch": {"1": 29, "2": 25, "3": 27, "4": 2, "5": 2, "6": 1, "7 to 120": 14}, "modes_that_carry_the_most_heat": [{"branch": 3, "at": "q = (1/5, 0, 0)", "equivalent_wavevectors": 2, "frequency_cm-1": 40, "speed_km_per_s": 6.3, "lifetime_ps": 80, "percent_of_heat": 3.9}, {"branch": 3, "at": "q = (0, 1/5, 0)", "equivalent_wavevectors": 2, "frequency_cm-1": 40, "speed_km_per_s": 6.3, "lifetime_ps": 77, "percent_of_heat": 3.8}, {"branch": 3, "at": "q = (0, 0, 1/5)", "equivalent_wavevectors": 2, "frequency_cm-1": 40, "speed_km_per_s": 6.4, "lifetime_ps": 75, "percent_of_heat": 3.8}, {"branch": 3, "at": "q = (1/5, 1/5, 1/5)", "equivalent_wavevectors": 8, "frequency_cm-1": 71, "speed_km_per_s": 6.1, "lifetime_ps": 20, "percent_of_heat": 2.8}, {"branch": 3, "at": "q = (1/5, 0, 1/5)", "equivalent_wavevectors": 4, "frequency_cm-1": 58, "speed_km_per_s": 6.3, "lifetime_ps": 33, "percent_of_heat": 2.8}, {"branch": 3, "at": "q = (1/5, 1/5, 0)", "equivalent_wavevectors": 4, "frequency_cm-1": 58, "speed_km_per_s": 6.3, "lifetime_ps": 30, "percent_of_heat": 2.5}, {"branch": 3, "at": "q = (0, 1/5, 1/5)", "equivalent_wavevectors": 4, "frequency_cm-1": 57, "speed_km_per_s": 6.2, "lifetime_ps": 31, "percent_of_heat": 2.5}, {"branch": 1, "at": "q = (1/5, 1/5, 0)", "equivalent_wavevectors": 4, "frequency_cm-1": 27, "speed_km_per_s": 3.1, "lifetime_ps": 120, "percent_of_heat": 2.5}], "heat_capacity_weighted_anharmonic_linewidth_percent_of_frequency": 1.5, "cubic_forces_at_classical_thermal_displacements_percent_of_harmonic": 14, "four_phonon_percent_of_heat_carrying_phonons_scattering": 2, "tunnelling_percent_of_conductivity": 8}, "ground_state": {"method": "r²SCAN", "program": "dft", "energy_above_hull_meV_per_atom": 13, "magnetic_order": "none"}, "notes_on_the_results": {"notes": ["The conductivity would be 2% higher without four-phonon scattering, and unchanged in the relaxation-time approximation.", "Our own correction for the longest sound waves, which phono3py's mesh samples poorly, gives 16% of the conductivity.", "Tunnelling isn't calculated again for the mean values without four-phonon scattering, with one isotope of each element and in grains, but is held at 0.68 W/(m K).", "By the fitted force constants, the lowest optical mode at Γ is 92 cm⁻¹, with 65% of its kinetic energy on La and 27% on Y (16% on Y6); and the lowest mode of the waves that double the cell, at q = (1/2, 0, 1/2), is 65 cm⁻¹, with 50% of its kinetic energy on Y (17% on Y6), 36% on La and 15% on O.", "A separate calculation of its harmonic spectrum, by frozen waves, found no imaginary mode at its own wavevectors."]}, "run_times": {"this_property": ["Drawing of randomly displaced supercells: 5 s on 4 vCPUs (AMD EPYC).", "r²SCAN single point, 74 runs: from 14 s (120 atoms, 2 k-points) to 84 s (200 atoms, 4 k-points) on 16 vCPUs (AMD EPYC), summing to 50 min.", "r²SCAN DFPT permittivity and Born charges with their ground state (40 atoms, 3×3×3 k-mesh, further k-points of its own for the field's response): 60 s on 16 vCPUs (AMD EPYC).", "phono3py and FourPhonon, phonon Boltzmann transport with three-phonon scattering and randomly sampled four-phonon processes, after a fit of force constants to given forces (40 atoms, 250 three-phonon q-points): 17 min on 16 vCPUs (Intel Xeon).", "Together these used 18 vCPU-hours."]}}